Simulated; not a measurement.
{"formula": "IrP2O7", "space_group": "P-1", "property": "Bader charges", "method": {"name": "r²SCAN, with Bader's analysis of the density", "program": "our DFT code", "known_error": "In our tests on over 100 crystals, our DFT code's and VASP's mean charges of an element differed by 0.01 e in the median, and by about 0.3 e at most, in perchlorates, where our DFT code's match a calculation with all the electrons."}, "notes": ["Sites are numbered by element in the order of the structure's list, and are given only where an element's atoms differ by 0.05 e or more.", "A Bader charge is not an oxidation state: in a salt it's usually smaller, and in an alloy it also counts how the atoms share the space.", "Our own script averages the atoms' charges, and gives any maximum of the density on a bond between two like atoms of a non-metal or metalloid to those atoms.", "The values leave out spin–orbit coupling.", "The remaining notes are on the crystal's structure and ground state.", "The magnetic orders were compared without spin–orbit coupling, which is strong on Ir, and can change which is lowest.", "r²SCAN can choose the wrong magnetic order, or give one to a crystal that really has none."], "caution": "The crystal's structure or ground state is in some doubt; see the notes after the results.", "structure": {"cell": {"a": 4.772, "b": 6.853, "c": 8.067, "alpha": 91.36, "beta": 92.03, "gamma": 106.79}, "sites": [["Ir", "1a", 0, 0, 0], ["Ir", "1h", 0.5, 0.5, 0.5], ["P", "2i", 0.0327, 0.6398, 0.2632], ["P", "2i", 0.3871, 0.7545, 0.8085], ["O", "2i", 0.1389, 0.827, 0.1631], ["O", "2i", 0.1263, 0.327, 0.5817], ["O", "2i", 0.1866, 0.5327, 0.8535], ["O", "2i", 0.2086, 0.9063, 0.822], ["O", "2i", 0.2956, 0.561, 0.3021], ["O", "2i", 0.3621, 0.2166, 0.0613], ["O", "2i", 0.4686, 0.7489, 0.6286]], "relaxed_in": "r²SCAN", "starting_structure": "a guess, made by putting other elements into another crystal's structure, and relaxing or resizing it with learned potentials"}, "values": {"mean_charges_e": {"Ir": 2.01, "P": 3.88, "O": -1.4}, "charges_of_unlike_sites_e": {"O1": -1.4, "O2": -1.35, "O3": -1.59, "O4": -1.35, "O5": -1.36, "O6": -1.35, "O7": -1.37}, "mean_basin_volumes_Å3": {"Ir": 12.0, "P": 2.8, "O": 14.8}}, "ground_state": {"method": "r²SCAN", "program": "our DFT code", "energy_above_hull_meV_per_atom": 0, "magnetic_order": "antiferromagnetic"}, "notes_on_the_results": {"notes": ["The basins leave out 4% of the cell, where the density is under 0.001 electrons per bohr³.", "The remaining notes are on the crystal's structure and ground state.", "Without a U, the gap in r²SCAN of a compound with moments on an open d shell can be several times too narrow."]}, "run_times": {"this_property": ["Our DFT code, r²SCAN single point with Bader charges (40 atoms, 80 k-points, spin-polarised): 2.5 min on 16 vCPUs (AMD EPYC)."]}}